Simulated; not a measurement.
{"property": "ideal shear strength", "host": "InP", "host_structure": "zinc-blende", "load": "shear on (0 0 1) along [1 1 0]", "series": ["Ideal strengths of zinc-blende InP", "The ideal strength of zinc-blende crystals in shear on (0 0 1) along [1 1 0]"], "definition": "The crystal's (0 0 1) planes, whose normal is z, are sheared evenly towards [1 1 0], which is x, with its atoms and the other five stresses relaxed. The ideal strength is the first peak of the true stress against the engineering strain, along a path that keeps the cell's periodicity and the symmetry that the load leaves. It is an upper bound for a crystal with no defects, and real ones usually fail far below it.", "method": "r²SCAN, PBEsol and RPBE each relaxed the crystal and followed its own path, in VASP 6.6.1 (a patched build), in a cell of 2 atoms with 5,832 k-points and Gaussian smearing of 0.1 eV. All values are from plane waves to 600 eV and the PAW datasets In_d_GW and P_h. Stresses were corrected for the basis's Pulay stress. An optimiser of ours relaxed whatever the load's symmetry leaves free, until what was left should change the stress by about 1% or 0.02 GPa, though a point, even the peak, can be some 6% high where the crystal is about to give way. The highest point was then nudged, within that symmetry, and relaxed again more tightly. A fall of under 2% or 0.03 GPa isn't counted as a peak. The peak is the highest calculated point, so its strain can be off by half a step, and its stress can be about 2% low. HSE06 is a single point at r²SCAN's peak, on 125 k-points. Its stress is the slope of its energy along that path, with r²SCAN's change to the finer mesh added, so it only estimates its own peak. The runs had no spin, and at the highest stress a start from parallel moments found no lower state. r²SCAN's path was tested near its highest stress, and further back if it was unstable there. The test took the phonons by finite displacements (Phonopy), at the 16 wavevectors of a supercell of 32 atoms with 54 k-points, and long waves in every direction from the elastic constants under that stress. It misses instabilities at other wavevectors, and any that has healed by that strain. Wavevectors are in the conventional cell's reciprocal vectors. Gaps are those on the k-mesh. There is no spin–orbit coupling, zero-point motion or temperature.", "known_errors": "On the cases calculated so far, the main method missed its check against published measurements, most of them taken from abstracts or at second hand: a crystal's lowest limit in shear differed from the stress at an indenter's first pop-in by 38% (1.9 GPa) at the median of 22 crystals, and was the higher in 12, and the order was right in 83% of the pairs whose measurements differ by over 30%. In a sample of cases, a finer k-mesh with less smearing moved most peaks by under 1%, but several metals' by up to 7%. Where a curve pauses, the mesh can also decide whether that pause counts as the first peak, and so change the value severalfold. Single points in a second code, our DFT code, on the same structures gave most peak stresses within 2%, and all over 1 GPa within 6%. Where PBEsol's peak was estimated in the same way as HSE06's, as a test, it missed that functional's own by 1% at the median, but by over 10% in a few cases.", "peak_stress_GPa": {"r2SCAN": 10.0, "PBEsol": 8.96, "RPBE": 8.19, "HSE06": 10.4}, "strain_at_the_peak_percent": {"r2SCAN": 31.5, "PBEsol": 30.2, "RPBE": 29.9}, "how_the_path_ends": {"r2SCAN, PBEsol and RPBE": "The stress passes through a smooth peak."}, "earlier_instability": "In r²SCAN no tested phonon or long wave is clearly unstable at a strain of 28.0%, where the stress is 98% of its highest.", "peak_stress_over_modulus_under_this_load_r2SCAN": 0.219, "unstrained_crystal": {"space_group": "F-43m (216)", "conventional_cell_to_which_the_indices_refer": {"r2SCAN": {"a_ang": 5.906}, "PBEsol": {"a_ang": 5.879}, "RPBE": {"a_ang": 6.017}}, "modulus_under_this_load_from_the_elastic_constants_r2SCAN_GPa": 46, "the_same_from_a_parabola_through_the_path's_first_three_points_r2SCAN_GPa": 46, "structure_r2SCAN": {"cell_ang": [[2.088, 2.088, 2.953], [2.088, -2.088, 2.953], [4.176, 0.0, 0.0]], "atoms_ang": ["In 0.000 0.000 0.000", "P 2.088 0.000 1.477"]}}, "path_r2SCAN": {"columns": ["strain_percent", "stress_GPa", "energy_meV_per_atom", "volume_change_percent", "strain_along_z_percent", "the_In–P_bond_that_stretches_most_ang", "gap_eV"], "rows": ["0.0 | 0.0 | 0.0 | 0.0 | 0.0 | 2.558 | 1.02", "1.4 | 0.64 | 0.7 | 0.0 | 0.0 | 2.563 | 0.97", "3.5 | 1.6 | 4.5 | 0.0 | 0.1 | 2.572 | 0.89", "7.0 | 3.16 | 18.0 | -0.1 | 0.5 | 2.589 | 0.73", "10.5 | 4.66 | 40.1 | -0.2 | 1.0 | 2.607 | 0.59", "14.0 | 6.04 | 70.6 | -0.3 | 1.7 | 2.627 | 0.48", "17.5 | 7.27 | 108.7 | -0.4 | 2.6 | 2.65 | 0.21", "21.0 | 8.36 | 153.3 | -0.6 | 3.4 | 2.676 | 0.0", "24.5 | 9.19 | 203.4 | -0.8 | 4.3 | 2.706 | 0.0", "28.0 | 9.77 | 257.8 | -1.0 | 5.3 | 2.74 | 0.0", "31.5 | 10.0 | 314.3 | -1.2 | 6.5 | 2.787 | 0.0", "35.0 | 9.91 | 370.7 | -1.5 | 7.5 | 2.833 | 0.0", "38.5 | 8.75 | 429.3 | -1.1 | 10.4 | 2.932 | 0.0"]}, "path_PBEsol_strain_percent_and_stress_GPa": "0.0 0.0; 1.4 0.6; 3.5 1.5; 7.0 2.97; 10.5 4.38; 14.0 5.66; 17.5 6.79; 21.0 7.7; 24.5 8.39; 28.0 8.89; 30.2 8.96; 31.5 8.95; 33.2 8.78; 35.0 8.23", "path_RPBE_strain_percent_and_stress_GPa": "0.0 0.0; 1.4 0.56; 3.5 1.4; 7.0 2.75; 10.5 4.04; 14.0 5.23; 17.5 6.26; 21.0 7.11; 24.5 7.73; 28.0 8.13; 29.9 8.19; 31.5 8.15; 33.2 7.99; 35.0 7.42", "at_the_highest_stress_r2SCAN": {"space_group": "Cm (8)", "stresses_xx_yy_zz_yz_xz_xy_GPa_tension_positive": [0.0, -0.03, 0.01, 0.0, 10.0, 0.0], "bonds_in_the_cell_with_their_lengths_unstrained_and_here_ang": ["1 In–P: 2.56 to 2.79", "2 In–P: 2.56 to 2.59", "1 In–P: 2.56 to 2.48"], "structure": {"cell_ang": [[2.886, 2.068, 3.146], [2.886, -2.068, 3.146], [3.912, 0.0, 0.0]], "atoms_ang": ["In 0.130 0.000 -0.093", "P 2.291 0.000 1.666"]}}, "gaps_there_on_HSE06's_mesh_eV": {"HSE06": 0.0, "r2SCAN": 0.0}, "run_times": ["r²SCAN relaxation of the crystal, in VASP (2 atoms): 186 s on 16 vCPUs (AMD EPYC).", "r²SCAN relaxations along the path, in VASP, 4 runs (2 atoms): 885 to 2,052 s each on 16 vCPUs (AMD EPYC, Intel Xeon).", "r²SCAN single point at the peak, and a trial of moments, in VASP (2 atoms): 895 s on 16 vCPUs (AMD EPYC).", "HSE06 single point at the peak, in VASP (2 atoms): 735 s on 32 vCPUs (AMD EPYC).", "r²SCAN single point at the peak, in VASP (2 atoms): 27 s on 16 vCPUs (AMD EPYC).", "r²SCAN phonons and stiffness of the unstrained crystal, in VASP (32 atoms): 2,566 s on 32 vCPUs (AMD EPYC).", "r²SCAN phonons and stiffness of the strained crystal, in VASP (32 atoms): 11,627 s on 32 vCPUs (Intel Xeon).", "PBEsol relaxation of the crystal, in VASP (2 atoms): 40 s on 16 vCPUs (AMD EPYC).", "PBEsol relaxations along the path, in VASP, 2 runs (2 atoms): 1,098 to 1,274 s each on 16 vCPUs (AMD EPYC).", "RPBE relaxation of the crystal, in VASP (2 atoms): 49 s on 16 vCPUs (AMD EPYC).", "RPBE relaxations along the path, in VASP, 2 runs (2 atoms): 1,145 to 1,290 s each on 16 vCPUs (AMD EPYC)."]}